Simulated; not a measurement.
{"series": "Adsorption of compounds of Al on Ru(0001), with a full layer of H in fcc hollows", "what_changes": "the ligands", "about": "These values are gathered from the members' own records, and the series may have further members that aren't given here. A pair of members is compared in the methods that have both. The methods disagree on it if two put it in opposite orders, each by more than any stated margin, and it's otherwise too close to tell if one is within that margin. Signs are counted likewise. A percentage is null where the mean size is within the margin. Agreement between methods doesn't show that they're right.", "quantities": [{"quantity": "adsorption energy, in eV", "methods_and_checks": ["Plane-wave PAW DFT, with one adsorbate in a periodic slab's cell. A learned potential proposed the poses, r²SCAN+rVV10 relaxed the best, and the other functionals took its lowest structure, which they relaxed again on metals and left as it was elsewhere, so another form may be lower in them. Each value is for the lowest structure found in which the adsorbate stays whole, counted from the clean slab and the free adsorbate, and is negative for binding. A member that reacted in every start, or in effect in its lowest structure, is missing. Reactions weren't searched for and no barrier was calculated, so a member with no remark on a lower product may be only metastable too. Members can also differ in their cell, as each one's coverage shows, and unlike surfaces in their slab's thickness and in how fully they're ended."], "members": [{"member": "AlCl3", "note": "1.0 per nm²; Al bonded to the surface's Ru at 2.78 Å; counted from the monomer, though its vapour can be largely dimers; its class is unchecked against measurements", "r²SCAN+rVV10": -0.75, "rev-vdW-DF2": -0.6, "vdW-DF2": -0.42}, {"member": "AlMeCl2", "note": "1.0 per nm²; Al bonded to the surface's Ru at 3.00 Å; counted from the monomer, though its vapour can be largely dimers; its class is unchecked against measurements", "r²SCAN+rVV10": -0.62, "rev-vdW-DF2": -0.5, "vdW-DF2": -0.45}, {"member": "AlHMe2", "note": "1.0 per nm²; H bonded to the surface's Ru at 1.67 Å; counted from the monomer, though its vapour can be largely dimers; its class is unchecked against measurements", "r²SCAN+rVV10": -1.26, "rev-vdW-DF2": -1.08, "vdW-DF2": -0.75}, {"member": "AlMe2Cl", "note": "1.0 per nm²; no bond to the surface; counted from the monomer, though its vapour can be largely dimers; its class is unchecked against measurements", "r²SCAN+rVV10": -0.6, "rev-vdW-DF2": -0.5, "vdW-DF2": -0.46}, {"member": "AlMe3", "note": "1.0 per nm²; no bond to the surface; counted from the monomer, though its vapour can be largely dimers; its class is unchecked against measurements", "r²SCAN+rVV10": -0.61, "rev-vdW-DF2": -0.5, "vdW-DF2": -0.47}, {"member": "AlH3(NMe3)", "note": "1.0 per nm²; H bonded to the surface's Ru at 1.66 Å; its class is unchecked against measurements", "r²SCAN+rVV10": -1.44, "rev-vdW-DF2": -1.18, "vdW-DF2": -0.24}, {"member": "AlMe2(OiPr)", "note": "1.0 per nm²; H partly bonded to the surface's Ru at 2.39 Å; counted from the monomer, though its vapour can be largely dimers; the search also met a lower product of a reaction, at -1.98 eV in r²SCAN+rVV10; its class is unchecked against measurements", "r²SCAN+rVV10": -0.81, "rev-vdW-DF2": -0.67, "vdW-DF2": -0.59}, {"member": "AlEt3", "note": "1.0 per nm²; no bond to the surface; counted from the monomer, though its vapour can be largely dimers; its class is unchecked against measurements", "r²SCAN+rVV10": -0.87, "rev-vdW-DF2": -0.75, "vdW-DF2": -0.69}, {"member": "Al(NMe2)3", "note": "1.0 per nm²; Al bonded to the surface's Ru at 2.63 Å; counted from the monomer, though its vapour can be largely dimers; its class is unchecked against measurements", "r²SCAN+rVV10": -1.19, "rev-vdW-DF2": -0.95, "vdW-DF2": -0.84}], "agreement": {"margin": 0.05, "all methods": {"on_each_member's_sign": {"agree": 9, "disagree": 0}, "on_each_pair's_order": {"agree": 21, "disagree": 9, "too_close_to_tell": 6}}, "rev-vdW-DF2 against r²SCAN+rVV10": {"on_each_member's_sign": {"agree": 9, "disagree": 0}, "on_each_pair's_order": {"agree": 33, "disagree": 0, "too_close_to_tell": 3}, "mean_difference": 0.158, "mean_absolute_difference_as_percent_of_the_mean_size": 17.4, "mean_absolute_difference_in_changes_between_members_as_percent_of_their_mean_size": 18.0}, "vdW-DF2 against r²SCAN+rVV10": {"on_each_member's_sign": {"agree": 9, "disagree": 0}, "on_each_pair's_order": {"agree": 21, "disagree": 9, "too_close_to_tell": 6}, "mean_difference": 0.36, "mean_absolute_difference_as_percent_of_the_mean_size": 39.8, "mean_absolute_difference_in_changes_between_members_as_percent_of_their_mean_size": 89.2}}}]}